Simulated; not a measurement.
{"material": "amorphous La₄₆Si₄₁Sr₈Y₅ oxynitride with 15% N", "family": "silicate, aluminate and oxynitride glasses", "design": {"Al": 0, "Mg": 0, "Sr": 8, "La": 46, "Y": 5, "Sc": 0, "Ta": 0, "Ti": 0, "nitrogen": 15}, "nominal_atomic_percent": {"La": 18.05, "Si": 16.09, "Sr": 3.14, "Y": 1.96, "O": 51.65, "N": 9.12}, "method": "One small cell of this glass, which a learned potential quenched from the melt. r²SCAN in the DFT code relaxed the atoms without spin, in a cell whose volume the potential had set, and HSE06 was run on the result. A gap lies between a cell's highest filled and lowest empty levels at Γ, so tail and defect states count. The formation energy is from the elements' crystals and O₂ and N₂ molecules, with no correction. The quench is many orders of magnitude faster than any real melt's, and the glass has no hydrogen or pores, so a deposited film may be denser or lighter. This composition may crystallise, unmix or lose nitrogen when it is really melted.", "check_against_measurements": "None of these values has been checked against measurements.", "atoms_in_the_cell": {"La": 15, "N": 7, "O": 41, "Si": 12, "Sr": 2, "Y": 2}, "shows_crystalline_order": false, "formation_energy_ev_per_atom": -3.113, "r2scan_gap_ev": 3.529, "hse06_gap_ev": 4.476, "relaxation": {"converged": true, "steps": 7, "energy_change_ev": -0.134, "largest_force_left_ev_per_angstrom": 0.028}, "structure_from_the_learned_potential": {"cubic_cell_side_angstrom": 10.586, "positions_angstrom": {"La": [[7.273, 6.714, 4.026], [10.08, 2.126, 5.954], [5.664, 8.325, 6.666], [3.272, 6.723, 8.986], [9.766, 8.93, 10.19], [5.555, 4.259, 0.988], [6.436, 2.58, 4.314], [2.304, 2.812, 3.354], [6.396, 4.944, 8.361], [1.455, 6.195, 5.396], [2.171, 3.222, 9.35], [1.656, 10.359, 7.729], [2.662, 9.224, 1.355], [9.531, 3.994, 2.344], [5.949, 1.448, 7.721]], "N": [[10.066, 5.789, 6.817], [3.164, 9.574, 3.807], [7.651, 8.924, 5.543], [8.897, 6.463, 1.972], [0.869, 5.682, 2.578], [5.89, 9.952, 9.084], [7.383, 8.337, 0.444]], "O": [[1.109, 0.58, 2.452], [2.693, 6.847, 0.7], [6.242, 6.293, 1.914], [1.997, 0.804, 5.325], [5.601, 7.28, 9.033], [7.137, 0.344, 3.581], [5.337, 7.918, 4.305], [4.438, 10.481, 6.174], [9.564, 0.141, 4.733], [3.048, 6.998, 3.226], [0.363, 7.226, 8.92], [0.85, 8.772, 6.152], [7.196, 3.051, 2.183], [0.802, 2.058, 7.909], [3.246, 9.161, 9.345], [4.222, 1.566, 4.062], [3.026, 4.394, 5.167], [7.909, 8.252, 8.454], [9.399, 0.754, 0.771], [0.38, 8.42, 1.951], [5.199, 3.313, 6.471], [4.409, 0.038, 0.682], [10.031, 9.998, 8.196], [5.545, 4.841, 4.429], [4.688, 5.798, 6.874], [3.272, 4.541, 1.938], [7.621, 1.169, 5.953], [10.159, 7.468, 4.186], [3.263, 7.681, 5.783], [1.815, 5.269, 7.861], [7.471, 6.129, 6.459], [4.199, 4.582, 9.618], [3.74, 1.129, 8.883], [0.737, 2.59, 0.802], [10.528, 4.55, 9.438], [7.453, 5.499, 10.438], [0.221, 3.1, 4.062], [1.161, 10.582, 10.525], [6.686, 2.734, 9.488], [8.388, 3.677, 7.181], [8.589, 4.534, 4.693]], "Si": [[4.334, 10.375, 9.658], [7.532, 6.71, 0.968], [0.421, 0.986, 1.024], [7.931, 10.441, 4.914], [8.669, 5.015, 6.267], [3.533, 0.302, 4.869], [3.749, 8.063, 4.28], [2.459, 5.96, 2.049], [0.265, 5.687, 8.34], [6.673, 8.463, 9.495], [4.549, 4.65, 5.716], [10.361, 7.023, 2.603]], "Sr": [[9.206, 2.55, 9.4], [6.888, 0.404, 1.223]], "Y": [[0.727, 9.623, 4.136], [9.391, 8.244, 6.831]]}}, "structure_relaxed_by_dft": {"cubic_cell_side_angstrom": 10.586, "positions_angstrom": {"La": [[7.244, 6.722, 4.042], [10.08, 2.131, 5.961], [5.625, 8.376, 6.649], [3.309, 6.714, 9.013], [9.777, 8.885, 10.173], [5.576, 4.254, 0.995], [6.453, 2.586, 4.331], [2.303, 2.804, 3.35], [6.407, 4.97, 8.352], [1.469, 6.224, 5.371], [2.157, 3.22, 9.315], [1.663, 10.323, 7.73], [2.646, 9.246, 1.35], [9.513, 4.001, 2.342], [5.915, 1.489, 7.758]], "N": [[10.099, 5.764, 6.813], [3.13, 9.58, 3.777], [7.645, 8.906, 5.538], [8.878, 6.475, 2.001], [0.867, 5.691, 2.611], [5.919, 9.98, 9.105], [7.395, 8.345, 0.45]], "O": [[1.117, 0.581, 2.396], [2.655, 6.838, 0.697], [6.227, 6.294, 1.91], [1.967, 0.823, 5.296], [5.613, 7.301, 9.037], [7.165, 0.357, 3.606], [5.352, 8.006, 4.249], [4.389, 10.484, 6.159], [9.555, 0.145, 4.792], [3.064, 6.991, 3.214], [0.386, 7.207, 8.915], [0.871, 8.741, 6.139], [7.253, 3.061, 2.193], [0.78, 2.038, 7.906], [3.287, 9.161, 9.376], [4.203, 1.564, 4.039], [3.025, 4.385, 5.178], [7.93, 8.255, 8.47], [9.385, 0.694, 0.736], [0.366, 8.421, 1.949], [5.2, 3.343, 6.505], [4.425, 0.06, 0.711], [10.039, 9.966, 8.173], [5.535, 4.832, 4.427], [4.694, 5.829, 6.862], [3.265, 4.532, 1.943], [7.595, 1.153, 6.004], [10.16, 7.489, 4.191], [3.3, 7.678, 5.743], [1.85, 5.253, 7.894], [7.508, 6.124, 6.443], [4.206, 4.602, 9.631], [3.756, 1.133, 8.922], [0.667, 2.567, 0.742], [10.526, 4.544, 9.43], [7.45, 5.505, 10.446], [0.2, 3.032, 4.016], [1.153, 10.565, 10.478], [6.677, 2.783, 9.501], [8.391, 3.679, 7.207], [8.597, 4.496, 4.702]], "Si": [[4.358, 10.383, 9.691], [7.519, 6.718, 0.976], [0.4, 0.959, 0.977], [7.919, 10.443, 4.953], [8.689, 5.0, 6.274], [3.5, 0.302, 4.845], [3.758, 8.081, 4.241], [2.451, 5.948, 2.046], [0.295, 5.675, 8.337], [6.686, 8.478, 9.497], [4.545, 4.663, 5.724], [10.355, 7.03, 2.614]], "Sr": [[9.176, 2.586, 9.419], [6.924, 0.323, 1.269]], "Y": [[0.684, 9.623, 4.124], [9.4, 8.228, 6.824]]}}, "run_times": ["a learned potential's quench at 7 K/ps in LAMMPS, 4 melts to a run, 4 runs (400 to 403 atoms): 3,543 to 4,471 s each on 4 vCPUs (AMD EPYC).", "a learned potential's quench of 6 small cells in LAMMPS (79 atoms): 198 s on 4 vCPUs (AMD EPYC).", "r²SCAN relaxation, 6 runs (79 atoms): 32 to 68 s each on 16 vCPUs (AMD EPYC, Intel Xeon).", "r²SCAN single point, 6 runs (79 atoms): 7 to 18 s each on 16 vCPUs (AMD EPYC, Intel Xeon).", "HSE06 single point, 6 runs (79 atoms): 20 to 31 s each on 16 vCPUs (AMD EPYC)."]}